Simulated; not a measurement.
{"material": "Fm-3m Pt(111) on Pnma SrCaGe(001)", "family": "metals on semiconductors and insulators", "design": {"substrate": "SrCaGe", "film": "Pt", "fit": 1}, "method": "One abrupt interface between two stoichiometric slabs in vacuum, at 0 K, with the film strained to the substrate. Indices are on the axes of each space group's standard setting. Each crystal was relaxed beforehand in r²SCAN+rVV10 in VASP. The learned potential PET-MAD ranked its faces and endings, and with D3 chose the arrangement, and but for magnetic metals and some other magnets set the film's thinning and inner displacements and each slab's far face, which DFT holds as they are. r²SCAN+rVV10 in our DFT code (PAW, 480 eV, dipole correction) relaxed up to 6 Å on each side of the interface, and the same atoms of each slab alone, for up to three pairs of endings. The values are those of the pair with the highest work of separation less the cost of its two cuts, which is the potential's less what the bare slabs gain in DFT. Band edges are those of the unstrained bulk crystals in HSE06, plus any spin–orbit shift from r²SCAN in VASP, lined up by the atoms' potentials in each slab's middle, and followed to the interface along any field there.", "check_against_measurements": {"summary": "The barriers were compared with published measurements on 249 pairs, whatever face was measured and with a pair's two barriers related by its measured gap, and were 0.45 eV off for electrons and 0.53 for holes (root mean square), with the largest misses on wide gaps. Their differences between two substrates under one metal beat predicting none, though for electrons only narrowly without the gaps of over 5 eV, but those between two metals on one substrate didn't: they were 0.44 eV off against 0.38, though 70% of those measured at 0.2 eV or more had the right sign. The works were compared with those of 62 pairs, mostly from liquid drops on ceramics or glass and then raised by 28% (the median by which the solid metals' calculated surface energies exceed their liquids' measured surface tensions), and were 0.76 J/m² too high on average, most of all on nitrides, SiC and diamond, and their differences were worse than predicting none (1.04 against 0.54 J/m²). The dipole is unchecked. Where two metals' barriers were calculated to differ by 0.65 eV or more, the measured difference was typically a third of that, so a ranking of metals is the calculation's, and may not hold in real contacts. The 25 electron barriers that were calculated at 0.6 eV or less, with 1.5 eV or more for holes, were 0.5 eV too low on average. About a fifth of the library was added after this comparison: most of its magnets, ordered alloys and semimetals, every crystal of over 24 atoms, and those with Pr, Nd or a noble gas. Eleven electron barriers with those metals, seven of them Cr's, were then 0.77 eV off, or 0.43 without Cr on BN, which was 2.2 eV too low. Three more were stopped unfinished.", "properties": {"electron barrier": {"bar": "missed, with an error in a change of substrate of 0.63 eV, against a bar of 0.40 and 1.31 for predicting no change", "least_change_taken_as_resolved": "0.65 eV"}, "hole barrier": {"bar": "missed, with an error in a change of substrate of 0.80 eV, against a bar of 0.40 and 1.71 for predicting no change", "least_change_taken_as_resolved": "0.8 eV"}}, "failed": {"a barrier's change between two metals on one substrate": "an error of 0.44 eV, against a bar of 0.40 and 0.38 for predicting no change", "work of separation": "an error in a change of 1.04 J/m², against a bar of 0.45 and 0.54 for predicting no change"}}, "known_limit": "Against measurements of liquid metals on crystals with a gap, this method's works of separation did worse than predicting no change. They are those of ideal, clean faces, and can be many times the measured ones, above all on diamond, SiC and nitrides.", "warnings": ["Nothing tests how far the two crystals would react in time, or whether this interface could be grown. Other faces, endings or oxygen contents can give very different values."], "caution": "Some of these results are doubtful; see the notes after them.", "substrate": {"formula": "SrCaGe", "space_group": "Pnma", "lattice_lengths_A": [8.089, 4.923, 9.116], "face": "(001)", "cells_in_the_ending": 1, "outer_planes_before_relaxing": "Sr, CaGe at 0.8 Å, CaGe at 2.5 Å", "on_the_relaxed_bare_face": "each element's outermost atom lies at a depth of 0.0 Å for Sr, 0.8 Å for Ca and 0.8 Å for Ge", "hse06_gap_eV": 0.86, "r2scan_rvv10_gap_without_spin_orbit_coupling_eV": 0.73, "spin_orbit_coupling_included": true, "bare_ionisation_energy_eV": 2.68, "bare_electron_affinity_eV": 1.82}, "film": {"formula": "Pt", "space_group": "Fm-3m", "lattice_lengths_A": [3.935, 3.935, 3.935], "face": "(111)", "cells_in_the_ending": 1, "outer_planes_before_relaxing": "Pt, Pt at 2.3 Å", "note": "The lattice lengths are the unstrained crystal's, and the bare levels the strained film's.", "bare_work_function_eV": 5.86}, "fit": "6 cells of Pt(111) on 1 of SrCaGe(001), with [1-21] along [010], in 39.8 Å² and 66 atoms; the film is strained by +2.1% and −3.1% in the plane and +0.8% along its normal", "values": {"electron_barrier_eV": 0.68, "hole_barrier_eV": 0.17, "work_of_separation_J_per_m2": 2.95, "shortest_distance_across_A": 2.45, "interface_dipole_eV": 3.36}, "standard_errors": {}, "definitions": {"electron_barrier_eV": "The substrate's conduction edge less the Fermi level.", "hole_barrier_eV": "The Fermi level less the substrate's valence edge.", "work_of_separation_J_per_m2": "The energy to part the interface into two relaxed slabs, with the film still strained.", "shortest_distance_across_A": "The shortest distance between an atom of the substrate and one of the film.", "interface_dipole_eV": "How far joining raises the film's levels against the substrate's, from where a common vacuum level puts them."}, "search": ["the learned potential PET-MAD, with D3's dispersion, relaxed 32 placings, and has a work of separation of 2.96 J/m² for this one", "SrCaGe ends, before relaxing and in one cell of its face, in Sr, CaGe at 0.8 Å, CaGe at 2.5 Å"], "other_endings": [], "bonding": "shortest distance across 2.45 Å (Pt–Ge, the film's atom first); contacts within 1.17 times their covalent radii and 0.7 Å of both atoms' shortest: Pt–Ge 7.5 per nm² at 2.45–2.49 Å, Pt–Ca 15.1 per nm² at 2.78–3.14 Å, Pt–Sr 7.5 per nm² at 2.82–3.34 Å", "structure": {"cell_A": [[4.923, 0.0, 0.0], [0.0, 8.089, 0.0], [0.0, 0.0, 48.0]], "symbols": "Sr Ge Ca Ca Ge Sr Sr Ge Ca Ca Ge Sr Sr Ge Ca Ca Ge Sr Sr Ge Ca Ca Ge Sr Sr Ge Ca Ca Ge Sr Pt Pt Pt Pt Pt Pt Pt Pt Pt Pt Pt Pt Pt Pt Pt Pt Pt Pt Pt Pt Pt Pt Pt Pt Pt Pt Pt Pt Pt Pt Pt Pt Pt Pt Pt Pt", "substrate_atoms": 30, "positions_from_the_learned_potential_A": [[3.69, 3.72, 6.68], [1.23, 1.97, 7.52], [1.23, 7.1, 7.5], [3.69, 1.13, 8.98], [3.69, 6.14, 9.12], [1.23, 3.94, 9.91], [1.23, 7.97, 11.19], [3.69, 2.16, 11.87], [3.69, 5.24, 12.16], [1.23, 2.85, 13.52], [1.23, 5.93, 13.81], [3.69, 0.17, 14.47], [3.69, 4.22, 15.76], [1.23, 1.89, 16.43], [1.23, 6.89, 16.72], [3.69, 1.19, 18.07], [3.69, 6.2, 18.36], [1.23, 3.87, 19.03], [1.23, 7.91, 20.32], [3.69, 2.16, 20.99], [3.69, 5.24, 21.28], [1.23, 2.85, 22.63], [1.23, 5.93, 22.92], [3.7, 0.16, 23.79], [3.7, 4.39, 24.71], [1.22, 1.86, 25.39], [1.25, 7.56, 27.14], [3.68, 1.61, 27.46], [3.68, 6.0, 27.88], [1.21, 4.03, 27.52], [0.45, 0.8, 41.32], [1.28, 7.54, 39.02], [4.57, 2.14, 36.75], [0.48, 0.79, 34.47], [1.27, 7.53, 32.09], [4.58, 7.61, 29.58], [0.45, 3.49, 41.32], [1.28, 2.14, 39.02], [4.57, 4.84, 36.75], [0.51, 3.5, 34.52], [1.37, 2.12, 32.27], [4.71, 2.19, 29.93], [2.92, 2.14, 41.32], [3.74, 0.79, 39.02], [2.11, 3.49, 36.75], [2.97, 2.14, 34.51], [3.77, 0.78, 32.14], [2.12, 0.8, 29.73], [0.45, 6.19, 41.32], [1.28, 4.84, 39.02], [4.57, 7.54, 36.75], [0.48, 6.2, 34.46], [1.33, 4.86, 32.19], [4.59, 4.85, 29.89], [2.92, 4.84, 41.32], [3.74, 3.49, 39.02], [2.11, 6.19, 36.75], [2.95, 4.85, 34.5], [3.86, 3.5, 32.28], [2.26, 3.42, 30.04], [2.92, 7.54, 41.32], [3.74, 6.19, 39.02], [2.11, 0.8, 36.75], [2.93, 7.54, 34.45], [3.74, 6.22, 32.17], [2.08, 6.18, 29.75]], "relaxed_positions_A": [[3.69, 3.72, 6.68], [1.23, 1.97, 7.52], [1.23, 7.1, 7.5], [3.69, 1.13, 8.98], [3.69, 6.14, 9.12], [1.23, 3.94, 9.91], [1.23, 7.97, 11.19], [3.69, 2.16, 11.87], [3.69, 5.24, 12.16], [1.23, 2.85, 13.52], [1.23, 5.93, 13.81], [3.69, 0.17, 14.47], [3.69, 4.22, 15.76], [1.23, 1.89, 16.43], [1.23, 6.89, 16.72], [3.69, 1.19, 18.07], [3.69, 6.2, 18.36], [1.23, 3.87, 19.03], [1.23, 7.91, 20.32], [3.69, 2.16, 20.99], [3.69, 5.24, 21.28], [1.23, 2.85, 22.63], [1.23, 5.93, 22.92], [3.7, 0.17, 23.74], [3.69, 4.42, 24.68], [1.23, 1.85, 25.41], [1.26, 7.56, 27.17], [3.68, 1.62, 27.45], [3.7, 5.99, 27.96], [1.21, 4.02, 27.56], [0.38, 0.79, 41.33], [1.2, 7.53, 39.03], [4.49, 2.14, 36.76], [0.45, 0.77, 34.48], [1.25, 7.53, 32.11], [4.58, 7.62, 29.62], [0.38, 3.49, 41.33], [1.2, 2.14, 39.03], [4.49, 4.83, 36.76], [0.5, 3.49, 34.54], [1.39, 2.11, 32.29], [4.72, 2.2, 29.97], [2.84, 2.14, 41.33], [3.66, 0.79, 39.03], [2.03, 3.49, 36.76], [2.96, 2.13, 34.53], [3.77, 0.77, 32.16], [2.13, 0.82, 29.73], [0.38, 6.18, 41.33], [1.2, 4.83, 39.03], [4.49, 7.53, 36.76], [0.44, 6.19, 34.49], [1.34, 4.85, 32.25], [4.6, 4.87, 29.97], [2.84, 4.84, 41.33], [3.66, 3.48, 39.03], [2.03, 6.18, 36.76], [2.93, 4.84, 34.53], [3.89, 3.49, 32.32], [2.28, 3.45, 30.1], [2.84, 7.53, 41.33], [3.66, 6.18, 39.03], [2.03, 0.79, 36.76], [2.87, 7.53, 34.47], [3.73, 6.2, 32.22], [2.09, 6.22, 29.8]], "largest_force_eV_per_A": 0.025}, "notes_on_the_results": {"warnings": ["The joined cell has rearranged, moving an atom of Ca in SrCaGe by 1.5 Å, and another search could end elsewhere."]}, "run_times": ["structure search with the learned potential PET-MAD and D3 (66 atoms): 122 s on 16 vCPUs (AMD EPYC).", "r²SCAN+rVV10 potentials and edges of a bulk crystal in our DFT code (12 atoms): 16 s on 16 vCPUs (AMD EPYC).", "HSE06 band edges of a bulk crystal in our DFT code (12 atoms): 9 s on 16 vCPUs (AMD EPYC).", "r²SCAN+rVV10 relaxation of a slab in our DFT code, 3 runs (30 to 66 atoms): 30 to 219 s each on 16 vCPUs (Intel Xeon).", "r²SCAN+rVV10 single point of a slab in our DFT code, 3 runs (30 to 66 atoms): 40 to 341 s each on 16 vCPUs (Intel Xeon)."]}